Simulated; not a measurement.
{"series": "Adsorption of compounds of Hf on GaN(0001), with OH on three in four of the top Ga atoms and H₂O on the rest", "what_changes": "the ligands", "about": "These values are gathered from the members' own records, and the series may have further members that aren't given here. A pair of members is compared in the methods that have both. The methods disagree on it if two put it in opposite orders, each by more than any stated margin, and it's otherwise too close to tell if one is within that margin. Signs are counted likewise. A percentage is null where the mean size is within the margin. Agreement between methods doesn't show that they're right.", "quantities": [{"quantity": "adsorption energy, in eV", "methods_and_checks": ["Plane-wave PAW DFT, with one adsorbate in a periodic slab's cell. A learned potential proposed the poses, r²SCAN+rVV10 relaxed the best, and the other functionals took its lowest structure, which they relaxed again on metals and left as it was elsewhere, so another form may be lower in them. Each value is for the lowest structure found in which the adsorbate stays whole, counted from the clean slab and the free adsorbate, and is negative for binding. A member that reacted in every start, or in effect in its lowest structure, is missing. Reactions weren't searched for and no barrier was calculated, so a member with no remark on a lower product may be only metastable too. Members can also differ in their cell, as each one's coverage shows, and unlike surfaces in their slab's thickness and in how fully they're ended."], "members": [{"member": "HfCl4", "note": "1.0 per nm²; Hf bonded to the surface's O at 2.19 Å, hydrogen-bonded, with 1 O–H bond of the slab opened; counted from a metastable form of the clean slab; its class is unchecked against measurements", "r²SCAN+rVV10": -2.25, "rev-vdW-DF2": -1.8, "RPBE-D3": -1.44, "HSE06-D3": -2.41, "ωB97M-V": -2.4}, {"member": "Hf(NMe2)4", "note": "1.0 per nm²; Hf bonded to the surface's O at 2.40 Å, hydrogen-bonded; counted from a metastable form of the clean slab; the search also met a lower product of a reaction, at -3.49 eV in r²SCAN+rVV10; its class is unchecked against measurements", "r²SCAN+rVV10": -1.17, "rev-vdW-DF2": -0.86, "RPBE-D3": -0.9, "HSE06-D3": -1.09, "ωB97M-V": -1.08}, {"member": "HfCp(NMe2)3", "note": "1.0 per nm²; hydrogen-bonded; counted from a metastable form of the clean slab; its class is unchecked against measurements", "r²SCAN+rVV10": -0.82, "rev-vdW-DF2": -0.64, "RPBE-D3": -0.7, "HSE06-D3": -0.81, "ωB97M-V": -0.86}, {"member": "Hf(NEtMe)4", "note": "1.0 per nm²; Hf bonded to the surface's O at 2.44 Å, hydrogen-bonded; counted from a metastable form of the clean slab; without the slab its periodic images attract it by 0.13 eV in r²SCAN+rVV10; its class is unchecked against measurements", "r²SCAN+rVV10": -0.98, "rev-vdW-DF2": -0.62, "RPBE-D3": -0.63, "HSE06-D3": -0.88, "ωB97M-V": -0.98}], "agreement": {"margin": 0.05, "all methods": {"on_each_member's_sign": {"agree": 4, "disagree": 0}, "on_each_pair's_order": {"agree": 5, "disagree": 1}}, "rev-vdW-DF2 against r²SCAN+rVV10": {"on_each_member's_sign": {"agree": 4, "disagree": 0}, "on_each_pair's_order": {"agree": 5, "disagree": 0, "too_close_to_tell": 1}, "mean_difference": 0.325, "mean_absolute_difference_as_percent_of_the_mean_size": 24.9, "mean_absolute_difference_in_changes_between_members_as_percent_of_their_mean_size": 19.2}, "RPBE-D3 against r²SCAN+rVV10": {"on_each_member's_sign": {"agree": 4, "disagree": 0}, "on_each_pair's_order": {"agree": 5, "disagree": 1}, "mean_difference": 0.387, "mean_absolute_difference_as_percent_of_the_mean_size": 29.7, "mean_absolute_difference_in_changes_between_members_as_percent_of_their_mean_size": 48.0}, "HSE06-D3 against r²SCAN+rVV10": {"on_each_member's_sign": {"agree": 4, "disagree": 0}, "on_each_pair's_order": {"agree": 6, "disagree": 0}, "mean_difference": 0.0075, "mean_absolute_difference_as_percent_of_the_mean_size": 6.7, "mean_absolute_difference_in_changes_between_members_as_percent_of_their_mean_size": 19.0}, "ωB97M-V against r²SCAN+rVV10": {"on_each_member's_sign": {"agree": 4, "disagree": 0}, "on_each_pair's_order": {"agree": 6, "disagree": 0}, "mean_difference": -0.025, "mean_absolute_difference_as_percent_of_the_mean_size": 5.4, "mean_absolute_difference_in_changes_between_members_as_percent_of_their_mean_size": 17.0}}}]}